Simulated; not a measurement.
{"series": "Pairs of N on a site of O with a defect on a site of Hf in polar Hf0.5Zr0.5O2 with its cations ordered, at the charge +3", "what_changes": "the partner", "about": "These values are gathered from the members' own records, and the series may have further members that aren't given here. A pair of members is compared in the methods that have both. The methods disagree on it if two put it in opposite orders, each by more than any stated margin, and it's otherwise too close to tell if one is within that margin. Signs are counted likewise. A percentage is null where the mean size is within the margin. Agreement between methods doesn't show that they're right.", "quantities": [{"quantity": "the relaxation volume with the Fermi level tied to the conduction band's edge, in Å³", "methods_and_checks": ["Plane-wave PAW DFT, from supercells' stresses, with each method on its own lattice. Against measurements, and as a share of their mean size, HSE06 missed the volumes of 12 dopants in Si, Ge, GaAs and diamond by 20% on average, the pressure shifts of 16 levels in Si, Ge, GaAs and InP by 19%, and the traceless dipoles of 6 defects in Si and diamond by 26%, with every clear sign right. Most of those levels' shifts are largely the band's own. No other host was checked, and so no oxide or nitride."], "members": [{"member": "Al on a site of Hf", "HSE06": 8.1, "DD-r²SCAN": 8.6, "r²SCAN": 8.9}, {"member": "Mg on a site of Hf", "HSE06": 12.8, "DD-r²SCAN": 13.2, "r²SCAN": 13.3}, {"member": "Si on a site of Hf", "HSE06": 3.8, "DD-r²SCAN": 4.4, "r²SCAN": 4.8}, {"member": "Ti on a site of Hf", "HSE06": 6.7, "DD-r²SCAN": 7.5, "r²SCAN": 7.8}, {"member": "Y on a site of Hf", "HSE06": 20.1, "DD-r²SCAN": 20.7, "r²SCAN": 21.0}], "agreement": {"margin": 0.7, "all methods": {"on_each_member's_sign": {"agree": 5, "disagree": 0}, "on_each_pair's_order": {"agree": 10, "disagree": 0}}, "DD-r²SCAN against HSE06": {"on_each_member's_sign": {"agree": 5, "disagree": 0}, "on_each_pair's_order": {"agree": 10, "disagree": 0}, "mean_difference": 0.58, "mean_absolute_difference_as_percent_of_the_mean_size": 5.6, "mean_absolute_difference_in_changes_between_members_as_percent_of_their_mean_size": 2.3}, "r²SCAN against HSE06": {"on_each_member's_sign": {"agree": 5, "disagree": 0}, "on_each_pair's_order": {"agree": 10, "disagree": 0}, "mean_difference": 0.86, "mean_absolute_difference_as_percent_of_the_mean_size": 8.3, "mean_absolute_difference_in_changes_between_members_as_percent_of_their_mean_size": 3.6}}}]}